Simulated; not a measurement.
{"formula": "Ti4Mn2N", "space_group": "Fd-3m", "property": "pair of antisites", "of": {"defect": "Mn and Ti on each other's sites", "charge": 0}, "method": {"name": "r²SCAN supercell, relaxed in a fixed cell", "program": "dft", "known_error": "It wasn't checked against measurement; in our tests larger cells changed it by up to 0.52 eV, and may change it by more where the two atoms aren't neighbours or leave their sites."}, "notes": ["Two nearby atoms of unlike elements, from among Mn and Ti, were exchanged in a ferrimagnetic supercell of 56 atoms that repeats every 8.1 Å, and all atoms were relaxed in the fixed cell.", "An element's sites are numbered in the order in which the structure lists them.", "The remaining notes are on the crystal's structure and ground state.", "r²SCAN can give a metal moments that are too large, or that the real one lacks, and can choose the wrong order."], "structure": {"origin_choice": 2, "cell": {"a": 11.491}, "sites": [["Ti", "16c", 0, 0, 0], ["Ti", "48f", 0.4415, 0.125, 0.125], ["Mn", "32e", 0.2093, 0.2093, 0.2093], ["N", "16d", 0.5, 0.5, 0.5]], "relaxed_in": "r²SCAN", "starting_structure": "a guess, made by putting other elements into a known structure and scaling its cell"}, "values": {"energy_to_exchange_two_nearby_atoms_eV": 0.77}, "ground_state": {"method": "r²SCAN", "program": "dft", "energy_above_hull_meV_per_atom": 34, "magnetic_order": "ferrimagnetic"}, "notes_on_the_results": {"notes": ["The cheapest pair is Mn–Ti1 (2.49 Å), whose exchange takes 0.77 eV.", "The mean distance to the atoms that were nearest to each site goes from 2.65 to 2.65 Å with Ti on Mn's site (4 Mn and 5 Ti, which end at 2.42 to 2.79 Å) and from 2.49 to 2.42 Å with Mn on Ti1's site (1 Ti and 5 Mn).", "The exchanged atoms' moments: Ti +0.0 μB, against −0.7 on its own site; Mn −2.1 μB, against +2.8 on its own site. Each is counted in a sphere whose size follows the atom's shortest bond, so part of a change can come from that. It changes the crystal's net moment by −1.21 μB.", "A learned potential (PET-OMat) gave DFT its first guess, and found no other low minimum by pushing the atoms around this pair, leaving aside any in which it goes back. Further pairs were relaxed only with that potential, which puts Mn–Ti2 (2.70 Å) and Mn–Ti2 (3.00 Å) higher, though it can misrank them."]}, "run_times": {"this_property": ["The learned potential PET-OMat, relaxations of a supercell with an antisite pair (56 atoms, 3 defect positions): 26 s on 16 vCPUs (AMD EPYC).", "r²SCAN relaxation in a fixed cell, 2 runs (56 atoms, 25 k-points, spin-polarised): 3.4 min (4 steps) and 6.2 min (5 steps) on 16 vCPUs (Intel Xeon).", "r²SCAN single point, 5 runs (spin-polarised): from 73 s (56 atoms, 25 k-points) to 15 min (56 atoms, 196 k-points) on 16 vCPUs, summing to 29 min.", "r²SCAN single point (28 atoms, 50 k-points, spin-polarised): 46 s on 4 vCPUs (Intel Xeon).", "Together these used 10 vCPU-hours.", "Its runs, timed or not, include those on the perfect crystal."]}}